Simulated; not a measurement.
{"series": "Substitutional Sc at the prismatic ⟨a⟩ edge dislocation in hcp elements", "what_changes": "the host", "about": "These values are gathered from the members' own records, and the series may have further members that aren't given here. A pair of members is compared in the methods that have both. The methods disagree on it if two put it in opposite orders, each by more than any stated margin, and it's otherwise too close to tell if one is within that margin. Signs are counted likewise. A percentage is null where the mean size is within the margin. Agreement between methods doesn't show that they're right.", "quantities": [{"quantity": "the binding energy at the best place found, in eV (positive for attraction)", "methods_and_checks": ["Plane-wave PAW DFT, on periodic arrays of dislocations 1 to 4 nm apart. PBEsol relaxed the structures, or RPBE those of Fe, Co and Ni, and the other methods are single points. This kind of calculation narrowly missed its check against measurements. r²SCAN gave 9 of 13 bindings within a factor of 1.5 (median error 18%), while H in Al, N in Fe, O in Ta and Ag in Al were 36 to 70% too weak. Differences between like cases had 13 of 16 signs right, but a median error of 53%, where 50% was allowed. That covers only the hosts Al, Fe, Ni, Cu, Ag, Ta and W."], "members": [{"member": "Ti"}, {"member": "Co", "note": "Its record lists doubts."}, {"member": "Zr", "note": "Its record lists doubts.", "PBEsol": 0.0, "r²SCAN": 0.0, "RPBE": 0.01}, {"member": "Ru"}]}]}